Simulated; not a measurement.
{"series": "Mg clusters on bare θ-TaN(0001), ending in Ta", "what_changes": "the number of atoms", "about": "These values are gathered from the members' own records, and the series may have further members that aren't given here. A pair of members is compared in the methods that have both. The methods disagree on it if two put it in opposite orders, each by more than any stated margin, and it's otherwise too close to tell if one is within that margin. Signs are counted likewise. A percentage is null where the mean size is within the margin. Agreement between methods doesn't show that they're right.", "quantities": [{"quantity": "binding of the last atom, against a lone adatom, in eV", "methods_and_checks": ["Slab DFT in our DFT code, on the lowest flat and heaped clusters that a search with learned potentials and DFT found. Each semilocal method relaxed those, and any hybrid's or VASP's values are single points. A positive binding is a gain. One that breaks or much stretches a bond of the slab counts as reacted, and is used only where no other was found, or where most clusters react. A cluster is heaped if an atom sits on top of others, or stands over 1.2 Å above one and clearly further from the slab, so an upright one counts. Any other is called flat, and can be tilted, puckered or even three-dimensional. Either may be a saddle. This method missed our own marks against measurements. In r²SCAN+rVV10, dimers' binding on metals had a median error of 47% (0.09 eV; always guessing the measured median gives 34%), too strong in 6 of 14, with the right sign in 10 of 11 changes over 0.1 eV. Lone atoms' binding, nearly all on metals, had a median error of 26% (0.53 eV; always guessing the measured median gives 15%), too strong in 21 of 26, with the right sign in 48 of 62 changes over 0.1 eV. Whether the flat cluster of six is the lower gave the observed wetting in 50 of 59 pairs, and wrongly said 'wets' in 9 and 'does not wet' in 0, while guessing that metals alone are wetted gets 50. No nitride, silica or passivated face was among these. The search can miss a form's lowest cluster, and the slab, its mesh or a sheet's cell can be too small. A search of twice the effort from another seed, on 25 random pairs whose surface mostly stays intact, ended over 0.1 eV lower for 8 of 129 structures and as much higher for 1 (by at most 1.2 eV, or 11% of that one's binding against free atoms). It found 6 forms that the first hadn't, and missed 3. With a denser mesh (and a metal one layer thicker) or a wider sheet, the binding per atom of 12 clusters of four against free atoms moved by at most 0.09 eV (2%). Heaped less flat moved by at most 0.11 eV (10% of its mean size), but for one case whose new search missed the lowest heap, by 2.0 eV."], "members": [{"member": "2 atoms", "note": "Its own record lists doubts.", "PBEsol": -0.14, "RPBE": -0.13}, {"member": "3 atoms", "note": "Its own record lists doubts.", "PBEsol": -0.08, "RPBE": -0.06}, {"member": "4 atoms", "note": "Its own record lists doubts.", "PBEsol": -0.11, "RPBE": -0.15}]}, {"quantity": "energy per atom over the bulk metal, in eV", "methods_and_checks": ["Slab DFT in our DFT code, on the lowest flat and heaped clusters that a search with learned potentials and DFT found. Each semilocal method relaxed those, and any hybrid's or VASP's values are single points. A positive binding is a gain. One that breaks or much stretches a bond of the slab counts as reacted, and is used only where no other was found, or where most clusters react. A cluster is heaped if an atom sits on top of others, or stands over 1.2 Å above one and clearly further from the slab, so an upright one counts. Any other is called flat, and can be tilted, puckered or even three-dimensional. Either may be a saddle. This method missed our own marks against measurements. In r²SCAN+rVV10, dimers' binding on metals had a median error of 47% (0.09 eV; always guessing the measured median gives 34%), too strong in 6 of 14, with the right sign in 10 of 11 changes over 0.1 eV. Lone atoms' binding, nearly all on metals, had a median error of 26% (0.53 eV; always guessing the measured median gives 15%), too strong in 21 of 26, with the right sign in 48 of 62 changes over 0.1 eV. Whether the flat cluster of six is the lower gave the observed wetting in 50 of 59 pairs, and wrongly said 'wets' in 9 and 'does not wet' in 0, while guessing that metals alone are wetted gets 50. No nitride, silica or passivated face was among these. The search can miss a form's lowest cluster, and the slab, its mesh or a sheet's cell can be too small. A search of twice the effort from another seed, on 25 random pairs whose surface mostly stays intact, ended over 0.1 eV lower for 8 of 129 structures and as much higher for 1 (by at most 1.2 eV, or 11% of that one's binding against free atoms). It found 6 forms that the first hadn't, and missed 3. With a denser mesh (and a metal one layer thicker) or a wider sheet, the binding per atom of 12 clusters of four against free atoms moved by at most 0.09 eV (2%). Heaped less flat moved by at most 0.11 eV (10% of its mean size), but for one case whose new search missed the lowest heap, by 2.0 eV."], "members": [{"member": "2 atoms", "note": "Its own record lists doubts.", "PBEsol": -0.63, "r²SCAN+rVV10": -0.71, "RPBE": -0.54}, {"member": "3 atoms", "note": "Its own record lists doubts.", "PBEsol": -0.62, "r²SCAN+rVV10": -0.69, "RPBE": -0.54}, {"member": "4 atoms", "note": "Its own record lists doubts.", "PBEsol": -0.61, "r²SCAN+rVV10": -0.67, "RPBE": -0.52}], "agreement": {"margin": 0.04, "all methods": {"on_each_member's_sign": {"agree": 3, "disagree": 0}, "on_each_pair's_order": {"agree": 0, "disagree": 0, "too_close_to_tell": 3}}, "r²SCAN+rVV10 against PBEsol": {"on_each_member's_sign": {"agree": 3, "disagree": 0}, "on_each_pair's_order": {"agree": 0, "disagree": 0, "too_close_to_tell": 3}, "mean_difference": -0.07, "mean_absolute_difference_as_percent_of_the_mean_size": 11.3, "mean_absolute_difference_in_changes_between_members_as_percent_of_their_mean_size": null}, "RPBE against PBEsol": {"on_each_member's_sign": {"agree": 3, "disagree": 0}, "on_each_pair's_order": {"agree": 0, "disagree": 0, "too_close_to_tell": 3}, "mean_difference": 0.0867, "mean_absolute_difference_as_percent_of_the_mean_size": 14.0, "mean_absolute_difference_in_changes_between_members_as_percent_of_their_mean_size": null}}}]}